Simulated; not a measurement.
{"property": "local vibrational modes of a defect", "host": "monoclinic ZrO₂", "formula": "ZrO2", "defect": "C on a site of O paired with C on a site of O", "symbol": "C_O–C_O", "charge": "+1", "space_group_of_the_host": "P2_1/c", "series": ["Local modes of C on a site of O paired with another defect, in monoclinic ZrO₂", "Local modes of C_O–C_O in monoclinic ZrO₂, by charge", "Local modes of C_O–C_O(+1) across hosts"], "method": "Every value is calculated by DFT, and not measured, in the plane-wave PAW program VASP 6.6.1, and is in the meta-GGA r²SCAN unless it's under another method's name. The cell has 72 sites, on the lattice of r²SCAN in our DFT code, with one mean-value k-point, a cutoff of 500 eV and the PAW files C_GW_new, O_GW_new and Zr_sv_GW. Its charge has a uniform background, and its forces no correction for that. Each run began with a rough one in PBEsol, from neutral atoms, whose mismatch in charge can set off a BRMIX warning there. The form and spin that it starts from were the lowest at this charge in HSE06, in a search of many sites, shapes and spins in our DFT code, on an earlier build, in which this charge is stable for some Fermi levels. That leaves out states whose carrier spreads into the host's bands. Such a search misses a lower form in about 4% of cases. r²SCAN relaxed that start, and moved each light atom (C#2 and C#1) by ±0.02 Å along three axes. The other force constants began as the perfect supercell's in r²SCAN, with guessed springs for new bonds. Those that a local mode needs were then calculated, by further moves along it, until at least 95% of it lay along calculated moves. That analysis is by our own code. To compare methods, the screened hybrid HSE06 and the GGAs PBEsol and RPBE were each set to relax the defect in that cell, and to move it there along the highest of those modes, up to three (only the highest of a degenerate set), allowing for a small change in their shape. All keep that one lattice. Each method's own would change its values. There is no dispersion term, spin–orbit coupling, temperature or zero-point expansion of the lattice.", "lab_check": "For modes of heavier atoms, r²SCAN passed a check against 45 measured lines in semiconductors, with none in an oxide. It found no mode for one. Its harmonic values of the rest were 2.0% off on average and 9% at worst, and its changes between defects in one host were 8% off, with the right sign in 269 of the 270 that were over 3%. HSE06 was about 2% off, and PBEsol and RPBE 3 to 4% too low. Over both H and heavier atoms, 45 isotope shifts were 4.6% off. Most of the measured lines were read in abstracts, reviews and tables, and no mode in a gap of the host's bands was among them.", "known_error": "In 95 defects in oxides, nitrides and other crystals with wide gaps, a cell of about twice this size changed local modes by 0.5% on average and 2.6% at most, but for one that relaxed otherwise. A 2×2×2 k-mesh changed those of about 120 defects by 0.2% on average and 3% at most. Harder PAW files at 950 eV changed 115 defects' modes by 0.5% on average and 7% at most. Moving every atom changed three defects' by at most 0.2%. A mode near a band's edge can count as local in one cell and not in another, and one can be missed if it's weakly localised, above all in a gap, or if it lies mostly on a displaced neighbour. Under 1,000 cm⁻¹ HSE06's values, which come from its forces, are now and then rough. ", "definitions": "A local mode here lies outside the perfect crystal's phonon bands (over 1% above their top, or in a gap and 2.5% clear of them), and has at least 30% of its kinetic energy on the light atoms and their neighbours. The defect's other atoms may have modes of their own, which are given apart, and only where they were calculated and lie over 2% above the bands. The point group is that of the atoms within about 3 Å of the defect, to 0.05 Å. Modes that it makes degenerate are given as one, at their mean, since the cell's shape and its k-points can split them, and can lower the point group too. Wavenumbers are harmonic unless they're called anharmonic, and are for each element's commonest isotope. Whether a mode shows in infrared absorption or Raman scattering isn't calculated. A light atom's force constants and own wavenumbers are with every other atom held, along its three principal axes, and aren't lines of a spectrum. Its quartiles are those of the wavenumbers among which its kinetic energy along that axis is shared once all atoms move. Inside the host's bands these are rough, since they rest mostly on the perfect crystal's force constants, and are no sharp lines. A small v is a vacancy.", "notes": ["In the search this charge was stable over less than 0.15 eV of Fermi levels in HSE06, so it may not occur in equilibrium."], "structure_in_r²SCAN": {"shape": "One C lies 0.89 Å from a 3-fold site of O, with 1 C at 1.29 Å, 3 Zr at 2.25 to 2.69 Å and 5 O at 2.64 to 2.91 Å. One C lies 0.97 Å from a 3-fold site of O, with 1 C at 1.29 Å, 4 Zr at 2.33 to 2.94 Å and 6 O at 2.66 to 2.98 Å. Those two atoms are 1.29 Å apart.", "point_group": "C1", "atoms_Å": {"C#1": "0.000 0.000 0.000", "C#2": "-0.319 1.207 -0.339", "Zr#3": "1.940 0.822 -0.782", "Zr#4": "-1.386 -1.884 -0.306", "Zr#5": "-1.293 3.367 -0.253", "Zr#6": "-0.836 1.096 -2.958", "Zr#7": "1.251 -1.411 1.922"}, "largest_force_left_eV/Å": 0.006}, "electrons_in_r²SCAN": {"net_spin_μB": 1, "moments_in_the_atoms'_spheres_μB": {"C#1": 0.12, "C#2": 0.1, "Zr#3": 0.14, "Zr#4": 0.05}, "least_gap_within_one_spin_at_the_k_point_eV": 1.34, "energies_of_other_net_spins_above_it_unrelaxed_eV": {"3 μB": 3.32}}, "top_of_the_host's_phonon_bands_in_r²SCAN": "806 cm⁻¹, from the force constants of a perfect cell of 144 sites. Those lack the long-range field of the longest longitudinal optical waves, which may lie higher, or in a gap. Without that field a gap among the optical bands can also close, and a mode in it then isn't listed.", "local_modes": [{"r²SCAN_wavenumber_cm⁻¹": 1651, "degeneracy": 1, "lies": "105% above the host's phonon bands", "motion": "It mainly stretches C#1–C#2.", "shares_of_its_kinetic_energy": {"C#2": 0.51, "C#1": 0.49}, "moves_for_a_longest_of_1": {"C#1": "0.20 -0.92 0.26", "C#2": "-0.28 0.93 -0.25"}, "changes_of_bonds_with_those_moves": {"C#1–C#2": 1.98, "C#2–Zr#3": 0.38, "C#2–Zr#5": -0.95, "C#2–Zr#6": -0.26, "C#1–Zr#3": 0.26, "C#1–Zr#4": -0.59, "C#1–Zr#7": -0.77}, "isotopes_in_r²SCAN": [{"change": "¹³C in place of ¹²C at C#2 and C#1", "wavenumber_cm⁻¹": 1586, "shift_cm⁻¹": -64.9}], "by_method_cm⁻¹": {"r²SCAN": 1651, "HSE06": 1689, "PBEsol": 1621, "RPBE": 1617}, "methods'_range_as_%_of_their_mean": 4.4}], "light_atoms_in_r²SCAN": [{"atom": "C#2", "neighbours_Å": {"C#1": 1.294, "Zr#3": 2.334, "Zr#5": 2.372, "Zr#6": 2.672}, "principal_axes": [{"axis": "-0.30 0.92 -0.24", "force_constant_eV/Å²": 63.8, "own_wavenumber_cm⁻¹": 1203, "quartiles_cm⁻¹": [310, 1650, 1650]}, {"axis": "0.95 0.31 0.01", "force_constant_eV/Å²": 8.5, "own_wavenumber_cm⁻¹": 439, "quartiles_cm⁻¹": [360, 420, 490]}, {"axis": "-0.09 0.23 0.97", "force_constant_eV/Å²": 7.15, "own_wavenumber_cm⁻¹": 403, "quartiles_cm⁻¹": [300, 420, 460]}]}, {"atom": "C#1", "neighbours_Å": {"C#2": 1.294, "Zr#3": 2.247, "Zr#4": 2.359, "Zr#7": 2.692}, "principal_axes": [{"axis": "-0.17 0.95 -0.27", "force_constant_eV/Å²": 61.8, "own_wavenumber_cm⁻¹": 1183, "quartiles_cm⁻¹": [310, 680, 1650]}, {"axis": "0.98 0.13 -0.17", "force_constant_eV/Å²": 12.6, "own_wavenumber_cm⁻¹": 533, "quartiles_cm⁻¹": [500, 540, 620]}, {"axis": "0.13 0.29 0.95", "force_constant_eV/Å²": 6.17, "own_wavenumber_cm⁻¹": 374, "quartiles_cm⁻¹": [250, 380, 430]}]}], "bonds_by_method_Å": {"C#1–C#2": {"r²SCAN": 1.294, "HSE06": 1.29, "PBEsol": 1.301, "RPBE": 1.304}}, "host_crystal": {"primitive_cell_Å": ["5.1534 0.0000 -0.0098", "0.0000 5.2249 0.0000", "-0.8617 0.0000 5.2606"], "supercell_matrices": {"72 sites": [[-1, 1, 1], [-1, -1, 1], [1, 0, 2]]}}, "run_times": ["r²SCAN relaxation, force constants and local modes, in VASP, in the small cell (72 atoms): 4,651 s on 16 vCPUs (AMD EPYC).", "HSE06 relaxation and displacements, in VASP, in the small cell (72 atoms): 5,469 s on 32 vCPUs (AMD EPYC).", "PBEsol relaxation and displacements, in VASP, in the small cell (72 atoms): 660 s on 16 vCPUs (AMD EPYC).", "RPBE relaxation and displacements, in VASP, in the small cell (72 atoms): 600 s on 16 vCPUs (AMD EPYC).", "r²SCAN single point at another spin, in VASP, in the small cell (72 atoms): 434 s on 16 vCPUs (AMD EPYC)."]}